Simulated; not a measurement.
{"formula": "RaPdF6", "space_group": "R-3m", "property": "Bader charges", "method": {"name": "r²SCAN, with Bader's analysis of the density", "program": "our DFT code", "known_error": "In our tests on over 100 crystals, our DFT code's and VASP's mean charges of an element differed by 0.01 e in the median, and by about 0.3 e at most, in perchlorates, where our DFT code's match a calculation with all the electrons."}, "notes": ["A Bader charge is not an oxidation state: in a salt it's usually smaller, and in an alloy it also counts how the atoms share the space.", "Our own script averages the atoms' charges, and gives any maximum of the density on a bond between two like atoms of a non-metal or metalloid to those atoms.", "The values leave out spin–orbit coupling.", "The remaining notes are on the crystal's structure and ground state.", "Rough estimates, from structures that learned potentials relaxed, put some other structures of this formula higher, and DFT didn't calculate them.", "Nearly all the compounds of Ra from which the hull is built are copies of like elements' compounds, so a missing competing phase is likelier than usual.", "In our tests on compounds of Rh, Ir, Pd, Pt or Au with oxygen or a halogen, the gap in r²SCAN was typically 30 to 50% narrower than HSE06's, which may itself be too wide."], "values": {"mean_charges_e": {"Ra": 1.82, "Pd": 1.9, "F": -0.62}, "mean_basin_volumes_Å3": {"Ra": 26.4, "Pd": 10.4, "F": 14.3}}, "structure": {"cell": {"a": 7.601, "c": 7.336}, "sites": [["Ra", "3a", 0, 0, 0], ["Pd", "3b", 0, 0, 0.5], ["F", "18h", 0.1154, 0.8846, 0.6591]], "relaxed_in": "r²SCAN", "starting_structure": "a guess, made by putting other elements into another crystal's structure, with its cell estimated from like compounds, by learned potentials and a fit to DFT's volumes"}, "ground_state": {"method": "r²SCAN", "program": "our DFT code", "energy_above_hull_meV_per_atom": 0, "magnetic_order": "none"}, "run_times": {"this_property": ["Our DFT code, r²SCAN single point with Bader charges (8 atoms, 320 k-points): 11 s on 4 vCPUs (Intel Xeon)."]}}